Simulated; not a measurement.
{"series": "The 180° wall on (10-10), the zigzag inversion boundary IDB*, in AlN with about 42% of its Al replaced, in arrangement 3", "what_changes": "the guests", "about": "These values are gathered from the members' own records, and the series may have further members that aren't given here. A pair of members is compared in the methods that have both. The methods disagree on it if two put it in opposite orders, each by more than any stated margin, and it's otherwise too close to tell if one is within that margin. Signs are counted likewise. A percentage is null where the mean size is within the margin. Agreement between methods doesn't show that they're right.", "quantities": [{"quantity": "the wall's energy, in mJ/m²", "methods_and_checks": ["Plane-wave PAW DFT at 0 K in the DFT code. The structures are r²SCAN+rVV10's, and the other methods are single points on those, scaled to their own lattices. No directly measured wall energy was found to check these against."], "members": [{"member": "Ga", "r²SCAN+rVV10": 307.0, "r²SCAN": 292.0, "PBEsol": 294.0, "LDA": 311.0, "HSE06": 289.0}, {"member": "Sc", "r²SCAN+rVV10": 202.0, "r²SCAN": 195.0, "PBEsol": 184.0, "LDA": 194.0, "HSE06": 191.0}, {"member": "Y", "r²SCAN+rVV10": 167.0, "r²SCAN": 158.0, "PBEsol": 156.0, "LDA": 167.0, "HSE06": 153.0}], "agreement": {"margin": 10.0, "all methods": {"on_each_member's_sign": {"agree": 3, "disagree": 0}, "on_each_pair's_order": {"agree": 3, "disagree": 0}}, "r²SCAN against r²SCAN+rVV10": {"on_each_member's_sign": {"agree": 3, "disagree": 0}, "on_each_pair's_order": {"agree": 3, "disagree": 0}, "mean_difference": -10.3, "mean_absolute_difference_as_percent_of_the_mean_size": 4.6, "mean_absolute_difference_in_changes_between_members_as_percent_of_their_mean_size": 5.7}, "PBEsol against r²SCAN+rVV10": {"on_each_member's_sign": {"agree": 3, "disagree": 0}, "on_each_pair's_order": {"agree": 3, "disagree": 0}, "mean_difference": -14.0, "mean_absolute_difference_as_percent_of_the_mean_size": 6.2, "mean_absolute_difference_in_changes_between_members_as_percent_of_their_mean_size": 5.0}, "LDA against r²SCAN+rVV10": {"on_each_member's_sign": {"agree": 3, "disagree": 0}, "on_each_pair's_order": {"agree": 3, "disagree": 0}, "mean_difference": -1.33, "mean_absolute_difference_as_percent_of_the_mean_size": 1.8, "mean_absolute_difference_in_changes_between_members_as_percent_of_their_mean_size": 8.6}, "HSE06 against r²SCAN+rVV10": {"on_each_member's_sign": {"agree": 3, "disagree": 0}, "on_each_pair's_order": {"agree": 3, "disagree": 0}, "mean_difference": -14.3, "mean_absolute_difference_as_percent_of_the_mean_size": 6.4, "mean_absolute_difference_in_changes_between_members_as_percent_of_their_mean_size": 5.0}}}, {"quantity": "the mean barrier to one step of the wall, in mJ/m²", "methods_and_checks": ["Plane-wave PAW DFT at 0 K in the DFT code. The structures are r²SCAN+rVV10's, and the other methods are single points on those, scaled to their own lattices. These barriers are for a periodic cell, and none has been checked against a measurement. In AlN eight defects' effects on one changed by 100% of their mean size, on average, in a cell of twice the area. The wall was held flat, so that all the rows of atoms in one plane reverse together. A wall that moves row by row meets lower barriers."], "members": [{"member": "Ga", "r²SCAN+rVV10": 569.0, "r²SCAN": 568.0, "PBEsol": 527.0, "LDA": 554.0, "HSE06": 566.0}, {"member": "Sc", "r²SCAN+rVV10": 259.0, "r²SCAN": 260.0, "PBEsol": 230.0, "LDA": 241.0, "HSE06": 255.0}, {"member": "Y", "r²SCAN+rVV10": 306.0, "r²SCAN": 306.0, "PBEsol": 273.0, "LDA": 288.0, "HSE06": 302.0}], "agreement": {"margin": 10.0, "all methods": {"on_each_member's_sign": {"agree": 3, "disagree": 0}, "on_each_pair's_order": {"agree": 3, "disagree": 0}}, "r²SCAN against r²SCAN+rVV10": {"on_each_member's_sign": {"agree": 3, "disagree": 0}, "on_each_pair's_order": {"agree": 3, "disagree": 0}, "mean_difference": 0.0, "mean_absolute_difference_as_percent_of_the_mean_size": 0.2, "mean_absolute_difference_in_changes_between_members_as_percent_of_their_mean_size": 0.6}, "PBEsol against r²SCAN+rVV10": {"on_each_member's_sign": {"agree": 3, "disagree": 0}, "on_each_pair's_order": {"agree": 3, "disagree": 0}, "mean_difference": -34.7, "mean_absolute_difference_as_percent_of_the_mean_size": 9.2, "mean_absolute_difference_in_changes_between_members_as_percent_of_their_mean_size": 4.2}, "LDA against r²SCAN+rVV10": {"on_each_member's_sign": {"agree": 3, "disagree": 0}, "on_each_pair's_order": {"agree": 3, "disagree": 0}, "mean_difference": -17.0, "mean_absolute_difference_as_percent_of_the_mean_size": 4.5, "mean_absolute_difference_in_changes_between_members_as_percent_of_their_mean_size": 1.0}, "HSE06 against r²SCAN+rVV10": {"on_each_member's_sign": {"agree": 3, "disagree": 0}, "on_each_pair's_order": {"agree": 3, "disagree": 0}, "mean_difference": -3.67, "mean_absolute_difference_as_percent_of_the_mean_size": 1.0, "mean_absolute_difference_in_changes_between_members_as_percent_of_their_mean_size": 0.3}}}]}